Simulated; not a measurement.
{"series": "Selective deposition: each precursor on a layer of SiMe₃(NMe₂) [(dimethylamino)trimethylsilane] on amorphous InGaZnO₄ with 6.9 OH per nm²", "what_changes": "the precursor", "about": "These values are gathered from the members' own records, and the series may have further members that aren't given here. A pair of members is compared in the methods that have both. The methods disagree on it if two put it in opposite orders, each by more than any stated margin, and it's otherwise too close to tell if one is within that margin. Signs are counted likewise. A percentage is null where the mean size is within the margin. Agreement between methods doesn't show that they're right.", "quantities": [{"quantity": "the whole precursor's adsorption energy on the full layer, in eV", "methods_and_checks": ["Plane-wave PAW DFT on slabs in the DFT code. Learned potentials proposed the structures, r²SCAN+rVV10 converged them, and any other method is a single point on those. Energies have no zero-point terms. Each member has the fastest of its searched reactions, by transition-state theory at 250 °C and 10 Pa, so the sort can change along the series. A product can fall back until its by-product leaves, or until a further step uses it up, which is assumed to take a second. An H atom that splits off an arriving molecule on a metal is assumed not to return. The layer is one packing in a small periodic cell, on an ideal slab, and a missing molecule repeats in every cell. A real layer has a range of gaps, and boundaries and dirt, and can spread aside to make room. A co-reactant can also change it, as by hydrolysing a silane's remaining ligands. So these numbers don't say whether a real film grows. No barrier in a layer has been checked against a measurement. Forty cases on layers were searched again, from another seed and with twice the effort. In r²SCAN+rVV10, 76 bound states moved by 0.06 eV on average (5% of the binding), and three were lower by 0.2 to 0.9 eV. 126 reactions' tops moved by 0.15 eV (13% of their mean distance from the gas's level): 12 were lower by 0.2 to 1.3 eV, and 14 higher by 0.2 to 1.0. So the fastest rate at 250 °C moved over a hundredfold on 17 of 75 faces. Both searches share their potentials and their rules for sites, and can miss the same path. These are calculated steps on ideal slabs, and no forecast of whether or where a film grows, even where the methods agree. A rule that we built on such steps called 22 of 50 published cases of selective deposition rightly (44%), where always saying “no selectivity” gets 25."], "members": [{"member": "HfCl₄ [hafnium tetrachloride]", "r²SCAN+rVV10": -0.38, "rev-vdW-DF2": -0.33, "optB88-vdW": -0.49, "HSE06-D3(BJ)": -0.48, "ωB97M-V": -0.43}, {"member": "MoO₂Cl₂ [dichlorodioxomolybdenum]", "r²SCAN+rVV10": -0.32, "rev-vdW-DF2": -0.27, "optB88-vdW": -0.41, "HSE06-D3(BJ)": -0.42}, {"member": "Ru(tmm)(CO)₃ [tricarbonyl(trimethylenemethane)ruthenium]", "r²SCAN+rVV10": -0.41, "rev-vdW-DF2": -0.37, "optB88-vdW": -0.56, "HSE06-D3(BJ)": -0.46}]}, {"quantity": "the energy of the fastest reaction's top on the full layer, from the reactants, in eV"}, {"quantity": "the whole precursor's adsorption energy on the layer with one molecule missing, in eV", "methods_and_checks": ["Plane-wave PAW DFT on slabs in the DFT code. Learned potentials proposed the structures, r²SCAN+rVV10 converged them, and any other method is a single point on those. Energies have no zero-point terms. Each member has the fastest of its searched reactions, by transition-state theory at 250 °C and 10 Pa, so the sort can change along the series. A product can fall back until its by-product leaves, or until a further step uses it up, which is assumed to take a second. An H atom that splits off an arriving molecule on a metal is assumed not to return. The layer is one packing in a small periodic cell, on an ideal slab, and a missing molecule repeats in every cell. A real layer has a range of gaps, and boundaries and dirt, and can spread aside to make room. A co-reactant can also change it, as by hydrolysing a silane's remaining ligands. So these numbers don't say whether a real film grows. No barrier in a layer has been checked against a measurement. Forty cases on layers were searched again, from another seed and with twice the effort. In r²SCAN+rVV10, 76 bound states moved by 0.06 eV on average (5% of the binding), and three were lower by 0.2 to 0.9 eV. 126 reactions' tops moved by 0.15 eV (13% of their mean distance from the gas's level): 12 were lower by 0.2 to 1.3 eV, and 14 higher by 0.2 to 1.0. So the fastest rate at 250 °C moved over a hundredfold on 17 of 75 faces. Both searches share their potentials and their rules for sites, and can miss the same path. These are calculated steps on ideal slabs, and no forecast of whether or where a film grows, even where the methods agree. A rule that we built on such steps called 22 of 50 published cases of selective deposition rightly (44%), where always saying “no selectivity” gets 25."], "members": [{"member": "HfCl₄ [hafnium tetrachloride]", "note": "It binds more strongly beyond a barrier to its entry.", "r²SCAN+rVV10": -0.51, "rev-vdW-DF2": -0.43, "optB88-vdW": -0.65, "HSE06-D3(BJ)": -0.65, "ωB97M-V": -0.56}, {"member": "MoO₂Cl₂ [dichlorodioxomolybdenum]", "r²SCAN+rVV10": -1.41, "rev-vdW-DF2": -1.1, "optB88-vdW": -1.37, "HSE06-D3(BJ)": -1.55, "ωB97M-V": -1.39}, {"member": "Ru(tmm)(CO)₃ [tricarbonyl(trimethylenemethane)ruthenium]", "r²SCAN+rVV10": -0.61, "rev-vdW-DF2": -0.48, "optB88-vdW": -0.76, "HSE06-D3(BJ)": -0.61}]}, {"quantity": "the energy of the fastest reaction's top on the layer with one molecule missing, from the reactants, in eV"}]}